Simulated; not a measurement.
{"series": "Wet etching by HF₂⁻, with 3 further water molecules: Si(SiH₃)–H, with H or F on the centre", "what_changes": "the number of F groups on the centre", "about": "These values are gathered from the members' own records, and the series may have further members that aren't given here. A pair of members is compared in the methods that have both. The methods disagree on it if two put it in opposite orders, each by more than any stated margin, and it's otherwise too close to tell if one is within that margin. Signs are counted likewise. A percentage is null where the mean size is within the margin. Agreement between methods doesn't show that they're right.", "quantities": [{"quantity": "the free-energy barrier at 25 °C, in kJ/mol, as the largest rise from the separate reactants, their complex or an intermediate", "methods_and_checks": ["Each cluster is a free molecule, whose name gives the bond that breaks after a dash, or as atoms 1 and 2 of its SMILES, and one step's rate isn't a film's etch rate. The functionals' values are def2-TZVPD single points by PySCF 2.15.1, in SMD water unless another continuum is named, on B3LYP-D4's structures, which a learned potential proposed, and with B3LYP-D4's vibrations. Any CCSD(T) is Psi4 1.11's DLPNO, with MP2's correction to the basis limit and ωB97M-V's solvation. The separate reactants are the cluster alone, and the etchant with its waters, each at 1 mol/L but for water, which is pure. Every method's barrier is along the path whose top is the lowest found by ωB97M-V, though it may start from a minimum beside that path, and every method's highest free energy is on that same path, which needn't be the lowest by the other methods. These calculations missed their check against measurements. ωB97M-V's barriers are 13 kJ/mol (17%) off on average for molecules in water, and order 49 of 53 clearly different pairs rightly, but its differences are about as far off as the measured ones are large. Against films' etch rates it's 27 kJ/mol (30%) off for Si, Ge and their compounds, and 44 (54%) too low for metals' oxides. It orders only 24 of 35 clear pairs of films rightly, and wrongly makes nitride faster than silica in dilute HF, and Ge slower than Si in H₂O₂."], "members": [{"member": "SiH₂(SiH₃)–H", "note": "Associative.", "ωB97M-V": 82.1, "PBE0-D3(BJ)": 78.4, "r²SCAN-D4": 68.7, "LC-ωPBE-D3(BJ)": 87.6, "CCSD(T)": 94.0, "ωB97M-V in C-PCM": 80.2}, {"member": "SiH(SiH₃)F–H", "note": "Associative.", "ωB97M-V": 61.9, "PBE0-D3(BJ)": 58.1, "r²SCAN-D4": 45.5, "LC-ωPBE-D3(BJ)": 67.3, "CCSD(T)": 73.4, "ωB97M-V in C-PCM": 60.4}, {"member": "Si(SiH₃)F₂–H", "note": "Associative.", "ωB97M-V": 39.4, "PBE0-D3(BJ)": 39.8, "r²SCAN-D4": 29.4, "LC-ωPBE-D3(BJ)": 50.0, "CCSD(T)": 55.7, "ωB97M-V in C-PCM": 40.5}], "agreement": {"margin": 4.0, "all methods": {"on_each_member's_sign": {"agree": 3, "disagree": 0}, "on_each_pair's_order": {"agree": 3, "disagree": 0}}, "PBE0-D3(BJ) against ωB97M-V": {"on_each_member's_sign": {"agree": 3, "disagree": 0}, "on_each_pair's_order": {"agree": 3, "disagree": 0}, "mean_difference": -2.37, "mean_absolute_difference_as_percent_of_the_mean_size": 4.3, "mean_absolute_difference_in_changes_between_members_as_percent_of_their_mean_size": 9.8}, "r²SCAN-D4 against ωB97M-V": {"on_each_member's_sign": {"agree": 3, "disagree": 0}, "on_each_pair's_order": {"agree": 3, "disagree": 0}, "mean_difference": -13.3, "mean_absolute_difference_as_percent_of_the_mean_size": 21.7, "mean_absolute_difference_in_changes_between_members_as_percent_of_their_mean_size": 15.0}, "LC-ωPBE-D3(BJ) against ωB97M-V": {"on_each_member's_sign": {"agree": 3, "disagree": 0}, "on_each_pair's_order": {"agree": 3, "disagree": 0}, "mean_difference": 7.17, "mean_absolute_difference_as_percent_of_the_mean_size": 11.7, "mean_absolute_difference_in_changes_between_members_as_percent_of_their_mean_size": 12.2}, "CCSD(T) against ωB97M-V": {"on_each_member's_sign": {"agree": 3, "disagree": 0}, "on_each_pair's_order": {"agree": 3, "disagree": 0}, "mean_difference": 13.2, "mean_absolute_difference_as_percent_of_the_mean_size": 21.6, "mean_absolute_difference_in_changes_between_members_as_percent_of_their_mean_size": 11.2}, "ωB97M-V in C-PCM against ωB97M-V": {"on_each_member's_sign": {"agree": 3, "disagree": 0}, "on_each_pair's_order": {"agree": 3, "disagree": 0}, "mean_difference": -0.767, "mean_absolute_difference_as_percent_of_the_mean_size": 2.5, "mean_absolute_difference_in_changes_between_members_as_percent_of_their_mean_size": 7.0}}}, {"quantity": "the path's highest free energy above the separate reactants at 25 °C, in kJ/mol", "methods_and_checks": ["Each cluster is a free molecule, whose name gives the bond that breaks after a dash, or as atoms 1 and 2 of its SMILES, and one step's rate isn't a film's etch rate. The functionals' values are def2-TZVPD single points by PySCF 2.15.1, in SMD water unless another continuum is named, on B3LYP-D4's structures, which a learned potential proposed, and with B3LYP-D4's vibrations. Any CCSD(T) is Psi4 1.11's DLPNO, with MP2's correction to the basis limit and ωB97M-V's solvation. The separate reactants are the cluster alone, and the etchant with its waters, each at 1 mol/L but for water, which is pure. Every method's barrier is along the path whose top is the lowest found by ωB97M-V, though it may start from a minimum beside that path, and every method's highest free energy is on that same path, which needn't be the lowest by the other methods. These calculations missed their check against measurements. ωB97M-V's barriers are 13 kJ/mol (17%) off on average for molecules in water, and order 49 of 53 clearly different pairs rightly, but its differences are about as far off as the measured ones are large. Against films' etch rates it's 27 kJ/mol (30%) off for Si, Ge and their compounds, and 44 (54%) too low for metals' oxides. It orders only 24 of 35 clear pairs of films rightly, and wrongly makes nitride faster than silica in dilute HF, and Ge slower than Si in H₂O₂."], "members": [{"member": "SiH₂(SiH₃)–H", "ωB97M-V": 82.1, "PBE0-D3(BJ)": 78.4, "r²SCAN-D4": 68.7, "LC-ωPBE-D3(BJ)": 87.6, "CCSD(T)": 94.0, "ωB97M-V in C-PCM": 80.2}, {"member": "SiH(SiH₃)F–H", "ωB97M-V": 61.9, "PBE0-D3(BJ)": 58.1, "r²SCAN-D4": 45.5, "LC-ωPBE-D3(BJ)": 67.3, "CCSD(T)": 73.4, "ωB97M-V in C-PCM": 60.4}, {"member": "Si(SiH₃)F₂–H", "ωB97M-V": 39.4, "PBE0-D3(BJ)": 39.8, "r²SCAN-D4": 27.5, "LC-ωPBE-D3(BJ)": 50.0, "CCSD(T)": 55.7, "ωB97M-V in C-PCM": 40.5}], "agreement": {"margin": 4.0, "all methods": {"on_each_member's_sign": {"agree": 3, "disagree": 0}, "on_each_pair's_order": {"agree": 3, "disagree": 0}}, "PBE0-D3(BJ) against ωB97M-V": {"on_each_member's_sign": {"agree": 3, "disagree": 0}, "on_each_pair's_order": {"agree": 3, "disagree": 0}, "mean_difference": -2.37, "mean_absolute_difference_as_percent_of_the_mean_size": 4.3, "mean_absolute_difference_in_changes_between_members_as_percent_of_their_mean_size": 9.8}, "r²SCAN-D4 against ωB97M-V": {"on_each_member's_sign": {"agree": 3, "disagree": 0}, "on_each_pair's_order": {"agree": 3, "disagree": 0}, "mean_difference": -13.9, "mean_absolute_difference_as_percent_of_the_mean_size": 22.7, "mean_absolute_difference_in_changes_between_members_as_percent_of_their_mean_size": 10.5}, "LC-ωPBE-D3(BJ) against ωB97M-V": {"on_each_member's_sign": {"agree": 3, "disagree": 0}, "on_each_pair's_order": {"agree": 3, "disagree": 0}, "mean_difference": 7.17, "mean_absolute_difference_as_percent_of_the_mean_size": 11.7, "mean_absolute_difference_in_changes_between_members_as_percent_of_their_mean_size": 12.2}, "CCSD(T) against ωB97M-V": {"on_each_member's_sign": {"agree": 3, "disagree": 0}, "on_each_pair's_order": {"agree": 3, "disagree": 0}, "mean_difference": 13.2, "mean_absolute_difference_as_percent_of_the_mean_size": 21.6, "mean_absolute_difference_in_changes_between_members_as_percent_of_their_mean_size": 11.2}, "ωB97M-V in C-PCM against ωB97M-V": {"on_each_member's_sign": {"agree": 3, "disagree": 0}, "on_each_pair's_order": {"agree": 3, "disagree": 0}, "mean_difference": -0.767, "mean_absolute_difference_as_percent_of_the_mean_size": 2.5, "mean_absolute_difference_in_changes_between_members_as_percent_of_their_mean_size": 7.0}}}]}